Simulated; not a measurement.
{"property": "local vibrational modes of a defect", "host": "wurtzite GaN", "formula": "GaN", "defect": "Ca on a site of Ga paired with P on a site of N", "symbol": "Ca_Ga–P_N", "charge": "+1", "space_group_of_the_host": "P6_3mc", "series": ["Local modes of P on a site of N paired with another defect, in wurtzite GaN", "Local modes of Ca_Ga–P_N in wurtzite GaN, by charge", "Local modes of Ca_Ga–P_N(+1) across hosts"], "method": "Every value is calculated by DFT, and not measured, in the plane-wave PAW program VASP 6.6.1, and is in the meta-GGA r²SCAN unless it's under another method's name. The cell has 72 sites, on the lattice of r²SCAN in our DFT code, with one mean-value k-point, a cutoff of 500 eV and the PAW files Ca_sv_GW, Ga_d_GW, N_GW_new and P_GW. Its charge has a uniform background, and its forces no correction for that. Each run began with a rough one in PBEsol, from neutral atoms, whose mismatch in charge can set off a BRMIX warning there. The form and spin that it starts from were the lowest at this charge in HSE06, in a search of many sites, shapes and spins in our DFT code, on an earlier build, in which this charge is stable for some Fermi levels. That leaves out states whose carrier spreads into the host's bands. Such a search misses a lower form in about 4% of cases. r²SCAN relaxed that start, and moved the light atom (P#1) by ±0.02 Å along three axes. The other force constants began as the perfect supercell's in r²SCAN, with guessed springs for new bonds. Those that a local mode needs were then calculated, by further moves along it, until at least 95% of it lay along calculated moves. That analysis is by our own code. To compare methods, the screened hybrid HSE06 and the GGAs PBEsol and RPBE were each set to relax the defect in that cell, and to move it there along the highest of those modes, up to three (only the highest of a degenerate set), allowing for a small change in their shape. As a check, r²SCAN did the same in a larger cell, of 156 sites. All keep that one lattice. Each method's own would change its values. There is no dispersion term, spin–orbit coupling, temperature or zero-point expansion of the lattice.", "lab_check": "For modes of heavier atoms, r²SCAN passed a check against 45 measured lines in semiconductors, with none in an oxide. It found no mode for one. Its harmonic values of the rest were 2.0% off on average and 9% at worst, and its changes between defects in one host were 8% off, with the right sign in 269 of the 270 that were over 3%. HSE06 was about 2% off, and PBEsol and RPBE 3 to 4% too low. Over both H and heavier atoms, 45 isotope shifts were 4.6% off. Most of the measured lines were read in abstracts, reviews and tables, and no mode in a gap of the host's bands was among them.", "known_error": "In 95 defects in oxides, nitrides and other crystals with wide gaps, a cell of about twice this size changed local modes by 0.5% on average and 2.6% at most, but for one that relaxed otherwise. A 2×2×2 k-mesh changed those of about 120 defects by 0.2% on average and 3% at most. Harder PAW files at 950 eV changed 115 defects' modes by 0.5% on average and 7% at most. Moving every atom changed three defects' by at most 0.2%. A mode near a band's edge can count as local in one cell and not in another, and one can be missed if it's weakly localised, above all in a gap, or if it lies mostly on a displaced neighbour. Under 1,000 cm⁻¹ HSE06's values, which come from its forces, are now and then rough. ", "definitions": "A local mode here lies outside the perfect crystal's phonon bands (over 1% above their top, or in a gap and 2.5% clear of them), and has at least 30% of its kinetic energy on the light atoms and their neighbours. The defect's other atoms may have modes of their own, which are given apart, and only where they were calculated and lie over 2% above the bands. The point group is that of the atoms within about 3 Å of the defect, to 0.05 Å. Modes that it makes degenerate are given as one, at their mean, since the cell's shape and its k-points can split them, and can lower the point group too. Wavenumbers are harmonic unless they're called anharmonic, and are for each element's commonest isotope. Whether a mode shows in infrared absorption or Raman scattering isn't calculated. A light atom's force constants and own wavenumbers are with every other atom held, along its three principal axes, and aren't lines of a spectrum. Its quartiles are those of the wavenumbers among which its kinetic energy along that axis is shared once all atoms move. Inside the host's bands these are rough, since they rest mostly on the perfect crystal's force constants, and are no sharp lines. A small v is a vacancy.", "structure_in_r²SCAN": {"shape": "One Ca lies on a 4-fold site of Ga, with 3 N at 2.21 to 2.25 Å and 1 P at 2.63 Å. One P lies 0.94 Å from a 4-fold site of N, with 1 N at 1.82 Å, 3 Ga at 2.15 to 2.28 Å and 1 Ca at 2.63 Å. Those two atoms are 2.63 Å apart. Of the host's other atoms, these have drawn apart: Ga–N from 1.95 to 2.64 Å.", "point_group": "C1", "atoms_Å": {"P#1": "0.000 0.000 0.000", "N#2": "1.816 0.074 0.066", "Ga#3": "0.879 1.594 1.151", "Ga#4": "-0.838 -1.871 0.939", "Ga#5": "-0.828 0.249 -2.107", "Ca#6": "-2.323 1.034 0.689"}, "largest_force_left_eV/Å": 0.005}, "electrons_in_r²SCAN": {"net_spin_μB": 0, "least_gap_within_one_spin_at_the_k_point_eV": 2.67, "energies_of_other_net_spins_above_it_unrelaxed_eV": {"2 μB": 2.46}}, "top_of_the_host's_phonon_bands_in_r²SCAN": "742 cm⁻¹, from the force constants of a perfect cell of 156 sites. Those lack the long-range field of the longest longitudinal optical waves, which may lie higher, or in a gap. Without that field a gap among the optical bands can also close, and a mode in it then isn't listed.", "local_modes": [{"r²SCAN_wavenumber_cm⁻¹": 501, "degeneracy": 1, "lies": "in the gap between the host's phonon bands, from 342 to 538 cm⁻¹", "shares_of_its_kinetic_energy": {"P#1": 0.5, "N#2": 0.22, "Ga#3": 0.1}, "moves_for_a_longest_of_1": {"P#1": "-0.24 -0.84 -0.49", "N#2": "-0.51 0.50 0.69", "Ga#3": "0.12 0.23 0.15", "Ga#4": "0.01 0.10 -0.03", "Ga#5": "0.00 0.04 0.07"}, "changes_of_bonds_with_those_moves": {"P#1–N#2": -0.18, "P#1–Ga#3": 1.28, "P#1–Ga#4": -0.68, "P#1–Ga#5": -0.5, "P#1–Ca#6": 0.23}, "direction_of_P#1's_move": "61° from the c axis", "isotopes_in_r²SCAN": [{"change": "¹⁵N in place of ¹⁴N at N#2", "wavenumber_cm⁻¹": 497, "shift_cm⁻¹": -3.7}], "by_method_cm⁻¹": {"r²SCAN": 501, "HSE06": 498, "PBEsol": 481, "RPBE": 486, "r²SCAN in the larger cell": 496}, "methods'_range_as_%_of_their_mean": 4.0}, {"r²SCAN_wavenumber_cm⁻¹": 454, "degeneracy": 1, "lies": "in the gap between the host's phonon bands, from 342 to 538 cm⁻¹", "shares_of_its_kinetic_energy": {"N#2": 0.61, "P#1": 0.18, "Ga#3": 0.08}, "moves_for_a_longest_of_1": {"P#1": "-0.24 0.20 0.17", "N#2": "0.30 0.74 0.60", "Ga#3": "-0.05 -0.12 -0.10", "Ca#6": "0.08 -0.04 -0.03"}, "changes_of_bonds_with_those_moves": {"P#1–N#2": 0.58, "P#1–Ga#3": -0.31, "P#1–Ca#6": -0.44}, "isotopes_in_r²SCAN": [{"change": "¹⁵N in place of ¹⁴N at N#2", "wavenumber_cm⁻¹": 444, "shift_cm⁻¹": -9.2}], "by_method_cm⁻¹": {"r²SCAN": 454, "HSE06": 464, "PBEsol": 438, "RPBE": 437, "r²SCAN in the larger cell": 454}, "methods'_range_as_%_of_their_mean": 5.9}, {"r²SCAN_wavenumber_cm⁻¹": 443, "degeneracy": 1, "lies": "in the gap between the host's phonon bands, from 342 to 538 cm⁻¹", "shares_of_its_kinetic_energy": {"P#1": 0.72, "Ga#4": 0.1, "Ga#5": 0.07, "N#2": 0.03}, "moves_for_a_longest_of_1": {"P#1": "0.02 -0.51 0.86", "N#2": "-0.03 -0.26 0.14", "Ga#3": "-0.01 -0.01 -0.05", "Ga#4": "0.07 0.20 -0.12", "Ga#5": "-0.05 0.03 -0.21"}, "changes_of_bonds_with_those_moves": {"P#1–Ga#3": -0.12, "P#1–Ga#4": -1.02, "P#1–Ga#5": 1.07}, "direction_of_P#1's_move": "31° from the c axis", "by_method_cm⁻¹": {"r²SCAN": 443, "HSE06": 445, "PBEsol": 430, "RPBE": 431, "r²SCAN in the larger cell": 440}, "methods'_range_as_%_of_their_mean": 3.5}], "light_atoms_in_r²SCAN": [{"atom": "P#1", "neighbours_Å": {"N#2": 1.819, "Ga#3": 2.153, "Ga#4": 2.254, "Ga#5": 2.277, "Ca#6": 2.635}, "principal_axes": [{"axis": "-0.69 -0.64 -0.33", "force_constant_eV/Å²": 28.6, "own_wavenumber_cm⁻¹": 501, "quartiles_cm⁻¹": [350, 500, 620]}, {"axis": "0.04 -0.50 0.87", "force_constant_eV/Å²": 20.0, "own_wavenumber_cm⁻¹": 419, "quartiles_cm⁻¹": [440, 440, 440]}, {"axis": "-0.72 0.59 0.37", "force_constant_eV/Å²": 17.5, "own_wavenumber_cm⁻¹": 392, "quartiles_cm⁻¹": [250, 350, 450]}]}], "bonds_by_method_Å": {"P#1–N#2": {"r²SCAN": 1.819, "HSE06": 1.806, "PBEsol": 1.82, "RPBE": 1.836, "r²SCAN in the larger cell": 1.817}}, "host_crystal": {"primitive_cell_Å": ["3.1839 0.0000 0.0000", "-1.5920 2.7574 0.0000", "0.0000 0.0000 5.1846"], "supercell_matrices": {"72 sites": [[-2, 1, 1], [2, -1, 1], [3, 3, 1]]}}, "run_times": ["r²SCAN relaxation, force constants and local modes, in VASP, in the small cell (72 atoms): 3,328 s on 16 vCPUs (Intel Xeon).", "HSE06 relaxation and displacements, in VASP, in the small cell (72 atoms): 2,885 s on 32 vCPUs (AMD EPYC).", "PBEsol relaxation and displacements, in VASP, in the small cell (72 atoms): 297 s on 16 vCPUs (AMD EPYC).", "RPBE relaxation and displacements, in VASP, in the small cell (72 atoms): 765 s on 16 vCPUs (AMD EPYC).", "r²SCAN relaxation and displacements, in VASP, in the main cell (156 atoms): 8,188 s on 16 vCPUs (AMD EPYC).", "r²SCAN single point at another spin, in VASP, in the small cell (72 atoms): 277 s on 16 vCPUs (AMD EPYC)."]}